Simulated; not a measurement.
{"formula": "Sr(BF4)(PF6)", "space_group": "P-62m", "property": "elastic stiffness", "method": {"name": "r²SCAN, from the stresses under small strains with the atoms relaxed, at 0 K", "program": "dft", "known_error": "In our tests of r²SCAN on semiconductors and insulators without moments, the bulk modulus was typically 6% from the measured one (167 crystals), and the shear modulus 4%, mostly too high (57)."}, "notes": ["The remaining notes are on the crystal's structure and ground state.", "The gap of a halide in r²SCAN is typically 25 to 35% too narrow, by our tests."], "caution": "Some of these results are doubtful; see the notes after them.", "structure": {"cell": {"a": 10.005, "c": 5.909}, "sites": [["Sr", "1a", 0, 0, 0], ["Sr", "2d", "1/3", "2/3", 0.5], ["B", "3g", 0.2485, 0, 0.5], ["P", "3f", 0.5589, 0, 0], ["F", "3f", 0.4006, 0, 0], ["F", "3f", 0.7199, 0, 0], ["F", "6i", 0.1685, 0, 0.3064], ["F", "6k", 0.1312, 0.3955, 0.5], ["F", "12l", 0.1329, 0.6268, 0.1942]], "relaxed_in": "r²SCAN", "starting_structure": "a guess, made by putting other elements into another crystal's structure, and relaxing or resizing it with learned potentials"}, "values": {"bulk_modulus_GPa": null, "shear_modulus_GPa": null, "young_modulus_GPa": null, "poisson_ratio": null, "elastically_stable": null, "elastic_constants_GPa": null, "density_g_per_cm3": 3.11}, "ground_state": {"method": "r²SCAN", "program": "dft", "energy_above_hull_meV_per_atom": 0, "magnetic_order": "none"}, "notes_on_the_results": {"notes": ["A strain of about 1% moves atoms by up to 0.28 Å, too far for the stresses to be taken as linear in it, so there are no reliable elastic constants. The crystal is very soft along that motion, or unstable. Atoms of the site F5, counting that element's sites in the structure's order, move furthest, one of them roughly along [012], under the strain ε₁ = −0.2%, ε₂ = −0.8%, ε₄ = −0.7%, ε₅ = +1.3%, ε₆ = −0.9% (x along a and y in the plane of a and b).", "A linear fit to the stresses all the same gives, in GPa, C₁₁ = 48.8, C₁₂ = 14.7, C₁₃ = 35.2, C₃₃ = 69.3, C₄₄ = 25.0 (atoms relaxed under strains of about 1%, x along a and y in the plane of a and b). Hill's mean of those gives a bulk modulus of 34.4 GPa and a shear modulus of 17.4 GPa. These numbers may be far off, and don't count as results."]}, "run_times": {"this_property": ["r²SCAN relaxation in a fixed cell for the elastic constants, 4 runs (39 atoms, 45 k-points): from 29 s (4 steps) to 1.7 min (9 steps) on 16 vCPUs (AMD EPYC), summing to 4.4 min."]}}